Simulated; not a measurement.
{"series": "Paramagnetic pairs with Ga on a site of Mg in rock-salt MgO, at the charge +1", "what_changes": "its partner (a small v is a vacancy)", "about": "These values are gathered from the members' own records, and the series may have further members that aren't given here. A pair of members is compared in the methods that have both. The methods disagree on it if two put it in opposite orders, each by more than any stated margin, and it's otherwise too close to tell if one is within that margin. Signs are counted likewise. A percentage is null where the mean size is within the margin. Agreement between methods doesn't show that they're right.", "quantities": [{"quantity": "the principal hyperfine coupling of ²⁵Mg, for the shell and along the axis where it's largest in HSE06, in MHz", "methods_and_checks": ["These are calculated by DFT in VASP, in HSE06, a dielectric-dependent PBE0, r²SCAN and PBEsol, all at HSE06's static structure, with no spin–orbit coupling. Even in the hybrids, a small isotropic part can be off by tens of per cent or more for that reason, as each record's tests on radicals show. Each cell has one k-point. For the same spin density a coupling goes as 1/S. Against measured couplings, HSE06's median error in size was 7% for nuclei other than transition-metal guests' own, which passed our check, and 39% for those, which missed it: d³ and d⁵ ions were too small, and the d⁷ and d⁸ ions of Co, Ni and Cu too large."], "members": [{"member": "B_Mg, S = 1/2", "note": "never the lowest charge", "HSE06": -4.2, "DD-PBE0": -3.6, "r²SCAN": -4.32, "PBEsol": -6.95}, {"member": "F_O, S = 1/2", "note": "never the lowest charge", "HSE06": -5.35, "DD-PBE0": -4.94, "r²SCAN": -5.51, "PBEsol": -6.86}, {"member": "Ga_Mg, S = 1/2", "note": "never the lowest charge", "HSE06": -7.47, "DD-PBE0": -6.97, "r²SCAN": -7.56, "PBEsol": -8.75}, {"member": "H_i, S = 1/2", "note": "never the lowest charge", "HSE06": -10.2, "DD-PBE0": -10.1, "r²SCAN": -9.95, "PBEsol": -10.4}, {"member": "Li_Mg, S = 1/2", "HSE06": 6.91, "DD-PBE0": 7.01, "r²SCAN": 4.17, "PBEsol": 2.68}, {"member": "N_O, S = 1/2", "HSE06": -2.36, "DD-PBE0": -2.78, "r²SCAN": -1.8, "PBEsol": -1.24}, {"member": "Sc_Mg, S = 1/2", "note": "never the lowest charge", "HSE06": -7.66, "DD-PBE0": -7.22, "r²SCAN": -7.87, "PBEsol": -9.05}, {"member": "Ti_Mg, S = 1", "note": "the PAW file's error in its metal's a is large; perhaps not the lowest state", "HSE06": 0.55, "DD-PBE0": 0.56, "r²SCAN": 0.54, "PBEsol": -0.09}, {"member": "v_Mg, S = 1", "HSE06": 3.24, "DD-PBE0": 3.0, "r²SCAN": 2.61, "PBEsol": 1.67}], "agreement": {"margin": 1.0, "all methods": {"on_each_member's_sign": {"agree": 8, "disagree": 0, "too_close_to_tell": 1}, "on_each_pair's_order": {"agree": 33, "disagree": 0, "too_close_to_tell": 3}}, "DD-PBE0 against HSE06": {"on_each_member's_sign": {"agree": 8, "disagree": 0, "too_close_to_tell": 1}, "on_each_pair's_order": {"agree": 34, "disagree": 0, "too_close_to_tell": 2}, "mean_difference": 0.167, "mean_absolute_difference_as_percent_of_the_mean_size": 5.9, "mean_absolute_difference_in_changes_between_members_as_percent_of_their_mean_size": 6.2}, "r²SCAN against HSE06": {"on_each_member's_sign": {"agree": 8, "disagree": 0, "too_close_to_tell": 1}, "on_each_pair's_order": {"agree": 35, "disagree": 0, "too_close_to_tell": 1}, "mean_difference": -0.35, "mean_absolute_difference_as_percent_of_the_mean_size": 9.9, "mean_absolute_difference_in_changes_between_members_as_percent_of_their_mean_size": 13.6}, "PBEsol against HSE06": {"on_each_member's_sign": {"agree": 8, "disagree": 0, "too_close_to_tell": 1}, "on_each_pair's_order": {"agree": 34, "disagree": 0, "too_close_to_tell": 2}, "mean_difference": -1.38, "mean_absolute_difference_as_percent_of_the_mean_size": 30.6, "mean_absolute_difference_in_changes_between_members_as_percent_of_their_mean_size": 25.9}}}, {"quantity": "the principal hyperfine coupling of ¹⁷O, for the shell and along the axis where it's largest in HSE06, in MHz", "methods_and_checks": ["These are calculated by DFT in VASP, in HSE06, a dielectric-dependent PBE0, r²SCAN and PBEsol, all at HSE06's static structure, with no spin–orbit coupling. Even in the hybrids, a small isotropic part can be off by tens of per cent or more for that reason, as each record's tests on radicals show. Each cell has one k-point. For the same spin density a coupling goes as 1/S. Against measured couplings, HSE06's median error in size was 7% for nuclei other than transition-metal guests' own, which passed our check, and 39% for those, which missed it: d³ and d⁵ ions were too small, and the d⁷ and d⁸ ions of Co, Ni and Cu too large."], "members": [{"member": "B_Mg, S = 1/2", "note": "never the lowest charge", "HSE06": -76.6, "DD-PBE0": -74.8, "r²SCAN": -82.7, "PBEsol": -81.7}, {"member": "F_O, S = 1/2", "note": "never the lowest charge", "HSE06": -133.0, "DD-PBE0": -136.0, "r²SCAN": -135.0, "PBEsol": -126.0}, {"member": "Ga_Mg, S = 1/2", "note": "never the lowest charge", "HSE06": -164.0, "DD-PBE0": -168.0, "r²SCAN": -162.0, "PBEsol": -146.0}, {"member": "H_i, S = 1/2", "note": "never the lowest charge", "HSE06": -225.0, "DD-PBE0": -234.0, "r²SCAN": -225.0, "PBEsol": -192.0}, {"member": "Li_Mg, S = 1/2", "HSE06": -244.0, "DD-PBE0": -277.0, "r²SCAN": -188.0, "PBEsol": -115.0}, {"member": "N_O, S = 1/2", "HSE06": -28.2, "DD-PBE0": -27.6, "r²SCAN": -33.0, "PBEsol": -30.4}, {"member": "Sc_Mg, S = 1/2", "note": "never the lowest charge", "HSE06": -152.0, "DD-PBE0": -158.0, "r²SCAN": -153.0, "PBEsol": -131.0}, {"member": "Ti_Mg, S = 1", "note": "the PAW file's error in its metal's a is large; perhaps not the lowest state", "HSE06": 4.54, "DD-PBE0": 4.19, "r²SCAN": 0.55, "PBEsol": 3.68}, {"member": "v_Mg, S = 1", "HSE06": -141.0, "DD-PBE0": -152.0, "r²SCAN": -134.0, "PBEsol": -82.3}], "agreement": {"margin": 1.0, "all methods": {"on_each_member's_sign": {"agree": 8, "disagree": 0, "too_close_to_tell": 1}, "on_each_pair's_order": {"agree": 30, "disagree": 5, "too_close_to_tell": 1}}, "DD-PBE0 against HSE06": {"on_each_member's_sign": {"agree": 9, "disagree": 0}, "on_each_pair's_order": {"agree": 36, "disagree": 0}, "mean_difference": -7.11, "mean_absolute_difference_as_percent_of_the_mean_size": 5.9, "mean_absolute_difference_in_changes_between_members_as_percent_of_their_mean_size": 10.9}, "r²SCAN against HSE06": {"on_each_member's_sign": {"agree": 8, "disagree": 0, "too_close_to_tell": 1}, "on_each_pair's_order": {"agree": 34, "disagree": 1, "too_close_to_tell": 1}, "mean_difference": 5.23, "mean_absolute_difference_as_percent_of_the_mean_size": 7.1, "mean_absolute_difference_in_changes_between_members_as_percent_of_their_mean_size": 16.7}, "PBEsol against HSE06": {"on_each_member's_sign": {"agree": 9, "disagree": 0}, "on_each_pair's_order": {"agree": 30, "disagree": 5, "too_close_to_tell": 1}, "mean_difference": 28.7, "mean_absolute_difference_as_percent_of_the_mean_size": 23.5, "mean_absolute_difference_in_changes_between_members_as_percent_of_their_mean_size": 45.0}}}]}